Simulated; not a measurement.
{"formula": "Tl2PbGe2S6", "space_group": "C2/c", "property": "Bader charges", "method": {"name": "r²SCAN+rVV10, with Bader's analysis of the density", "program": "our DFT code", "known_error": "In our tests on over 100 crystals, our DFT code's and VASP's mean charges of an element differed by 0.01 e in the median, and by about 0.3 e at most, in perchlorates, where our DFT code's match a calculation with all the electrons."}, "notes": ["Sites are numbered by element in the order of the structure's list, and are given only where an element's atoms differ by 0.05 e or more.", "A Bader charge is not an oxidation state: in a salt it's usually smaller, and in an alloy it also counts how the atoms share the space.", "Our own script averages the atoms' charges, and gives any maximum of the density on a bond between two like atoms of a non-metal or metalloid to those atoms.", "The values leave out spin–orbit coupling.", "The remaining notes are on the crystal's structure and ground state.", "The gap in r²SCAN+rVV10 is typically 20 to 30% too narrow, by our tests.", "With spin–orbit coupling a gap in r²SCAN+rVV10 is usually too narrow, so it needn't be nearer the real one than the gap without."], "structure": {"cell": {"a": 9.118, "b": 14.075, "c": 8.931, "beta": 90.67}, "sites": [["Tl", "8f", 0.0996, 0.1379, 0.4632], ["Pb", "4e", 0, 0.4741, 0.25], ["Ge", "8f", 0.1841, 0.3416, 0.9379], ["S", "8f", 0.0503, 0.3701, 0.5501], ["S", "8f", 0.1946, 0.0402, 0.1598], ["S", "8f", 0.2271, 0.1984, 0.8313]], "relaxed_in": "r²SCAN+rVV10", "starting_structure": "a guess, made by putting other elements into another crystal's structure, and relaxing or resizing it with learned potentials"}, "values": {"mean_charges_e": {"Tl": 0.67, "Pb": 1.11, "Ge": 1.41, "S": -0.88}, "charges_of_unlike_sites_e": {"S1": -0.91, "S2": -0.89, "S3": -0.84}, "mean_basin_volumes_Å3": {"Tl": 31.2, "Pb": 24.3, "Ge": 12.3, "S": 29.2}}, "ground_state": {"method": "r²SCAN+rVV10", "program": "our DFT code", "energy_above_hull_meV_per_atom": 5, "magnetic_order": "none"}, "run_times": {"this_property": ["Our DFT code, r²SCAN+rVV10 single point with Bader charges (22 atoms, 72 k-points): 30 s on 16 vCPUs (Intel Xeon)."]}}